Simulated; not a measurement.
{"formula": "BiMgO3", "space_group": "P2_1/c", "property": "surface energy and band edges", "of": {"face": "(0 1 1)", "terminations": ["half a plane of O, with O at 0.26 Å, 2 Bi at 0.63 Å, O at 1.00 Å, O at 1.27 Å, Mg at 1.83 Å and MgO2 at 2.06 Å beneath it as cut", "half a plane of O, with Mg at 0.57 Å and MgO at 0.76 Å beneath it as cut"]}, "method": {"name": "r²SCAN on a slab", "program": "dft"}, "notes": ["The cut leaves half of one plane on each side, and a face that ends in a whole plane can have very different values.", "The slab's two sides differ, so its energy and stress are their means, and any pair of numbers is in the order of the terminations.", "The slab is bare and stoichiometric. A learned potential (PET-OMat) chose its cut.", "The values leave out spin–orbit coupling.", "The remaining notes are on the crystal's structure and ground state.", "The gap in r²SCAN is typically 20 to 30% too narrow, by our tests.", "With spin–orbit coupling a gap in r²SCAN is usually too narrow, so it needn't be nearer the real one than the gap without."], "caution": "Some of these results are doubtful; see the notes after them.", "structure": {"cell": {"a": 5.603, "b": 5.657, "c": 9.811, "beta": 124.61}, "sites": [["Bi", "2a", 0, 0, 0], ["Bi", "2d", 0.5, 0, 0.5], ["Mg", "4e", 0.242, 0.0213, 0.7196], ["O", "4e", 0.1278, 0.1422, 0.4613], ["O", "4e", 0.2436, 0.6895, 0.3902], ["O", "4e", 0.4135, 0.1346, 0.2716]], "relaxed_in": "r²SCAN", "starting_structure": "a guess, made by putting other elements into another crystal's structure, and relaxing or resizing it with learned potentials", "slab": {"atoms": 200, "thickness_A": 23.2, "surface_cell": {"a": 9.86, "b": 11.21, "gamma": 89.8}}}, "values": {"mean_surface_energy_J_per_m2": null, "ionisation_energy_eV": null, "electron_affinity_eV": null}, "ground_state": {"method": "r²SCAN", "program": "dft", "energy_above_hull_meV_per_atom": 117, "magnetic_order": "none"}, "notes_on_the_results": {"notes": ["As cut, the slab has an electric field inside, from a polar cut or from charge that passes between its sides, and it wasn't relaxed. Another termination of this face needn't have one. Such a field tilts a slab's levels, and makes its energy depend on its thickness. So its figures are unreliable, and none is given as a value.", "The cut breaks 10.9 Bi–O (2.13 to 2.46 Å) and 5.4 Mg–O (2.05 to 2.10 Å) bonds per nm², besides 1.8 Mg–O (2.81 Å) contacts, for the two new faces together.", "The remaining notes are on the crystal's structure and ground state.", "Another structure of this formula, one built by analogy with a form of BaBiO₃, in space group R-3, lies 18 meV per atom below the crystal."], "on_the_method": {"known_error": "None applies, since it gives no value."}}, "run_times": {"this_property": ["The learned potential PET-OMat, first guess at the structure, which DFT may not use (20 atoms): 12 s on 4 vCPUs (AMD EPYC).", "The learned potential PET-OMat, screening and relaxations of candidate slabs, 3 runs (at most 128 atoms): from 2.6 min (1 face) to 18 min (15 faces) on 16 vCPUs (AMD EPYC), summing to 27 min.", "r²SCAN single point, 16 runs: from 6 s (20 atoms, 5×5×5 k-mesh) to 26 min (200 atoms, 30 k-points, cell with vacuum) on 16 vCPUs, summing to 46 min.", "r²SCAN single point, 5 runs: from 13 s (20 atoms, 60 k-points) to 48 s (40 atoms, 6 k-points, cell with vacuum) on 4 vCPUs (Intel Xeon), summing to 2.4 min.", "r²SCAN relaxation in a fixed cell, 6 runs (cell with vacuum): from 17 s (40 atoms, 6 k-points, 7 steps) to 2.9 min (200 atoms, 4 k-points, 11 steps) on 16 vCPUs, summing to 9.8 min.", "r²SCAN single point with band energies, 3 runs (cell with vacuum): from 41 s (60 atoms, 12 k-points, bands at 29 k-points) to 2.6 min (200 atoms, 4 k-points, bands at 14 k-points) on 16 vCPUs (AMD EPYC), summing to 4.8 min.", "r²SCAN single point with band energies, 2 runs (20 atoms, bands at 1 k-point): 14 s (32 k-points) and 22 s (36 k-points) on 4 vCPUs (Intel Xeon).", "HSE06 single point with band energies (20 atoms, 32 k-points, bands at 3 k-points): 30 s on 16 vCPUs (AMD EPYC).", "HSE06 single point, 2 runs (40 atoms, cell with vacuum): 36 s (6 k-points) and 80 s (9 k-points) on 16 vCPUs.", "Together these used 24 vCPU-hours.", "These runs were for 5 cuts of its faces together."]}}